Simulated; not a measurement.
{"series": "Interstitial C at the dislocations of W", "what_changes": "the dislocation", "about": "These values are gathered from the members' own records, and the series may have further members that aren't given here. A pair of members is compared in the methods that have both. The methods disagree on it if two put it in opposite orders, each by more than any stated margin, and it's otherwise too close to tell if one is within that margin. Signs are counted likewise. A percentage is null where the mean size is within the margin. Agreement between methods doesn't show that they're right.", "quantities": [{"quantity": "the binding energy at the best place found, in eV (positive for attraction)", "methods_and_checks": ["Plane-wave PAW DFT, on periodic arrays of dislocations 1 to 4 nm apart. PBEsol relaxed the structures, or RPBE those of Fe, Co and Ni, and the other methods are single points. This kind of calculation narrowly missed its check against measurements. r²SCAN gave 9 of 13 bindings within a factor of 1.5 (median error 18%), while H in Al, N in Fe, O in Ta and Ag in Al were 36 to 70% too weak. Differences between like cases had 13 of 16 signs right, but a median error of 53%, where 50% was allowed. That covers only the hosts Al, Fe, Ni, Cu, Ag, Ta and W."], "members": [{"member": "1/2⟨111⟩ 71° mixed dislocation", "PBEsol": 1.95, "r²SCAN": 1.9, "RPBE": 1.73}, {"member": "1/2⟨111⟩ edge dislocation", "PBEsol": 2.06, "r²SCAN": 2.18, "RPBE": 1.95}, {"member": "1/2⟨111⟩ screw dislocation", "PBEsol": 1.72, "r²SCAN": 1.65, "RPBE": 1.56}, {"member": "⟨100⟩ edge dislocation", "PBEsol": 3.02, "r²SCAN": 3.14, "RPBE": 2.86}], "agreement": {"margin": 0.03, "all methods": {"on_each_member's_sign": {"agree": 4, "disagree": 0}, "on_each_pair's_order": {"agree": 6, "disagree": 0}}, "r²SCAN against PBEsol": {"on_each_member's_sign": {"agree": 4, "disagree": 0}, "on_each_pair's_order": {"agree": 6, "disagree": 0}, "mean_difference": 0.03, "mean_absolute_difference_as_percent_of_the_mean_size": 4.1, "mean_absolute_difference_in_changes_between_members_as_percent_of_their_mean_size": 18.5}, "RPBE against PBEsol": {"on_each_member's_sign": {"agree": 4, "disagree": 0}, "on_each_pair's_order": {"agree": 6, "disagree": 0}, "mean_difference": -0.163, "mean_absolute_difference_as_percent_of_the_mean_size": 7.4, "mean_absolute_difference_in_changes_between_members_as_percent_of_their_mean_size": 8.2}}}]}